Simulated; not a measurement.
{"formula": "NiGaCr4S8", "space_group": "F-43m", "property": "surface energy and band edges", "of": {"face": "(3 1 1)", "terminations": ["S (out of 3 S), with S at 0.14 Å, Ga at 0.42 Å, 2 Cr at 0.84 Å, half a plane of Ni at 1.17 Å and S at 1.40 Å beneath it as cut", "half a plane of Ni, with Cr at 0.46 Å, 2 S (out of 3 S) at 1.20 Å and Cr at 1.89 Å beneath it as cut"]}, "method": {"name": "r²SCAN on a slab", "program": "dft"}, "notes": ["The cut isn't flat, but goes round some atoms.", "The cut breaks 8.7 Cr–S (2.43 to 2.46 Å), 3.7 Ni–S (2.23 Å) and 1.2 Ga–S (2.30 Å) bonds per nm², for the two new faces together.", "The slab's two sides differ, so its energy and stress are their means, and any pair of numbers is in the order of the terminations.", "The slab is bare and stoichiometric. A learned potential (PET-OMat) chose its cut.", "The remaining notes are on the crystal's structure and ground state.", "r²SCAN's large moments can open a gap in a chalcogenide or pnictide of Fe, Co or Ni that is really a metal, as FeSe is, though a real gap may also be over twice as wide.", "r²SCAN can choose the wrong magnetic order, or give one to a crystal that really has none."], "caution": "Some of these results are doubtful; see the notes after them.", "structure": {"cell": {"a": 9.891}, "sites": [["Ni", "4a", 0, 0, 0], ["Ga", "4c", 0.25, 0.25, 0.25], ["Cr", "16e", 0.6306, 0.6306, 0.6306], ["S", "16e", 0.384, 0.384, 0.384], ["S", "16e", 0.87, 0.87, 0.87]], "relaxed_in": "r²SCAN", "starting_structure": "a guess, made by putting other elements into another crystal's structure, and relaxing or resizing it with learned potentials", "slab": {"atoms": 168, "thickness_A": 18.0, "surface_cell": {"a": 12.0, "b": 13.92, "gamma": 105.4}}}, "values": {"mean_surface_energy_J_per_m2": null, "ionisation_energy_eV": null, "electron_affinity_eV": null}, "ground_state": {"method": "r²SCAN", "program": "dft", "energy_above_hull_meV_per_atom": 0, "magnetic_order": "antiferromagnetic"}, "notes_on_the_results": {"notes": ["As cut, the slab has an electric field inside, from a polar cut or from charge that passes between its sides, and it wasn't relaxed. Another termination of this face needn't have one. Such a field tilts a slab's levels, and makes its energy depend on its thickness. So its figures are unreliable, and none is given as a value.", "The remaining notes are on the crystal's structure and ground state.", "In its magnetic order, a distortion strains the crystal by up to 2.0% and shifts atoms by up to 0.08 Å, which is averaged out in the structure that is given."], "on_the_method": {"known_error": "None applies, since it gives no value."}}, "run_times": {"this_property": ["The learned potential PET-OMat, first guess at the structure, which DFT may not use (28 atoms): 9 s on 4 vCPUs (Intel Xeon).", "The learned potential PET-OMat, screening and relaxations of candidate slabs, 7 runs: from 8 s (at most 96 atoms) to 4.8 min (at most 96 atoms, 5 faces) on 16 vCPUs, summing to 16 min.", "r²SCAN single point, 24 runs (spin-polarised): from 15 s (28 atoms, 4×4×4 k-mesh) to 20 min (168 atoms, 9 k-points, cell with vacuum) on 16 vCPUs, summing to 86 min.", "r²SCAN single point, 4 runs (spin-polarised, cell with vacuum): from 12 min to 34 min (both of those: 140 atoms, 30 k-points) on 32 vCPUs, summing to 1.7 h.", "r²SCAN relaxation in a fixed cell, 7 runs (spin-polarised, cell with vacuum): from 83 s (56 atoms, 24 k-points, 4 steps) to 9.6 min (84 atoms, 16 k-points, 5 steps) on 16 vCPUs, summing to 28 min.", "r²SCAN relaxation in a fixed cell (140 atoms, 16 k-points, spin-polarised, cell with vacuum, 9 steps): 11 min on 32 vCPUs (AMD EPYC).", "r²SCAN single point with band energies, 3 runs (spin-polarised): from 8 s (28 atoms, 48 k-points, bands at 1 k-point) to 8.5 min (84 atoms, 40 k-points, bands at 14 k-points, cell with vacuum) on 16 vCPUs, summing to 16 min.", "r²SCAN single point with band energies (28 atoms, 3×3×3 k-mesh, bands at 1 k-point, spin-polarised): 23 s on 4 vCPUs (Intel Xeon).", "r²SCAN single point with band energies (140 atoms, 30 k-points, bands at 14 k-points, spin-polarised, cell with vacuum): 17 min on 32 vCPUs (Intel Xeon).", "HSE06 single point with band energies (28 atoms, 3×3×3 k-mesh, bands at 5 k-points, spin-polarised): 61 s on 32 vCPUs (Intel Xeon).", "HSE06 single point, 2 runs (56 atoms, 6 k-points, spin-polarised, cell with vacuum): 5.9 to 13 min each on 16 vCPUs (AMD EPYC).", "HSE06 single point (84 atoms, 6 k-points, spin-polarised, cell with vacuum): 28 min on 32 vCPUs (Intel Xeon).", "Together these used 128 vCPU-hours.", "These runs were for 6 cuts of its faces together."]}}